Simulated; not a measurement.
{"material": "R-3m Ti₅Al₂C₃(0001) on Pnma MoO₃(100)", "family": "metals on semiconductors and insulators", "design": {"substrate": "MoO3", "film": "Ti5Al2C3", "fit": 1}, "method": "One abrupt interface between two stoichiometric slabs in vacuum, at 0 K, with the film strained to the substrate. Indices are on the axes of each space group's standard setting. Each crystal was relaxed beforehand in r²SCAN+rVV10 in VASP. The learned potential PET-MAD ranked its faces and endings, and with D3 chose the arrangement, and but for magnetic metals and some other magnets set the film's thinning and inner displacements and each slab's far face, which DFT holds as they are. r²SCAN+rVV10 in our DFT code (PAW, 480 eV, dipole correction) relaxed up to 6 Å on each side of the interface, and the same atoms of each slab alone, for up to three pairs of endings. The values are those of the pair with the highest work of separation less the cost of its two cuts, which is the potential's less what the bare slabs gain in DFT. Band edges are those of the unstrained bulk crystals in HSE06, plus any spin–orbit shift from r²SCAN in VASP, lined up by the atoms' potentials in each slab's middle, and followed to the interface along any field there.", "check_against_measurements": {"summary": "The barriers were compared with published measurements on 249 pairs, whatever face was measured and with a pair's two barriers related by its measured gap, and were 0.45 eV off for electrons and 0.53 for holes (root mean square), with the largest misses on wide gaps. Their differences between two substrates under one metal beat predicting none, though for electrons only narrowly without the gaps of over 5 eV, but those between two metals on one substrate didn't: they were 0.44 eV off against 0.38, though 70% of those measured at 0.2 eV or more had the right sign. The works were compared with those of 62 pairs, mostly from liquid drops on ceramics or glass and then raised by 28% (the median by which the solid metals' calculated surface energies exceed their liquids' measured surface tensions), and were 0.76 J/m² too high on average, most of all on nitrides, SiC and diamond, and their differences were worse than predicting none (1.04 against 0.54 J/m²). The dipole is unchecked. Where two metals' barriers were calculated to differ by 0.65 eV or more, the measured difference was typically a third of that, so a ranking of metals is the calculation's, and may not hold in real contacts. The 25 electron barriers that were calculated at 0.6 eV or less, with 1.5 eV or more for holes, were 0.5 eV too low on average. About a fifth of the library was added after this comparison: most of its magnets, ordered alloys and semimetals, every crystal of over 24 atoms, and those with Pr, Nd or a noble gas. Eleven electron barriers with those metals, seven of them Cr's, were then 0.77 eV off, or 0.43 without Cr on BN, which was 2.2 eV too low. Three more were stopped unfinished.", "properties": {"electron barrier": {"bar": "missed, with an error in a change of substrate of 0.63 eV, against a bar of 0.40 and 1.31 for predicting no change", "least_change_taken_as_resolved": "0.65 eV"}, "hole barrier": {"bar": "missed, with an error in a change of substrate of 0.80 eV, against a bar of 0.40 and 1.71 for predicting no change", "least_change_taken_as_resolved": "0.8 eV"}}, "failed": {"a barrier's change between two metals on one substrate": "an error of 0.44 eV, against a bar of 0.40 and 0.38 for predicting no change", "work of separation": "an error in a change of 1.04 J/m², against a bar of 0.45 and 0.54 for predicting no change"}}, "known_limit": "Against measurements of liquid metals on crystals with a gap, this method's works of separation did worse than predicting no change. They are those of ideal, clean faces, and can be many times the measured ones, above all on diamond, SiC and nitrides.", "warnings": ["Nothing tests how far the two crystals would react in time, or whether this interface could be grown. Other faces, endings or oxygen contents can give very different values."], "caution": "Some of these results are doubtful; see the notes after them.", "substrate": {"formula": "MoO3", "space_group": "Pnma", "lattice_lengths_A": [13.616, 3.687, 3.901], "face": "(100)", "cells_in_the_ending": 1, "outer_planes_before_relaxing": "O, MoO at 1.8 Å, O at 2.2 Å", "on_the_relaxed_bare_face": "each element's outermost atom lies at a depth of 0.0 Å for O and 1.7 Å for Mo", "hse06_gap_eV": 3.2, "r2scan_rvv10_gap_without_spin_orbit_coupling_eV": 2.25, "spin_orbit_coupling_included": true, "bare_ionisation_energy_eV": 9.54, "bare_electron_affinity_eV": 6.34}, "film": {"formula": "Ti5Al2C3", "space_group": "R-3m", "lattice_lengths_A": [3.061, 3.061, 48.44], "face": "(0001)", "cells_in_the_ending": 1, "outer_planes_before_relaxing": "Ti, C at 1.1 Å, Ti at 2.4 Å", "on_the_relaxed_bare_face": "each element's outermost atom lies at a depth of 0.0 Å for Ti, 1.0 Å for C and 7.0 Å for Al", "note": "The lattice lengths are the unstrained crystal's, and the bare levels the strained film's.", "bare_work_function_eV": 4.84}, "fit": "9 cells of Ti₅Al₂C₃(0001) on 5 of MoO₃(100), with [10-10] along [011], in 71.9 Å² and 210 atoms; the film is strained by +2.7% and −4.1% in the plane and +0.6% along its normal", "values": {"electron_barrier_eV": 0.18, "hole_barrier_eV": 3.02, "work_of_separation_J_per_m2": 4.9, "shortest_distance_across_A": 1.95, "interface_dipole_eV": -1.68}, "standard_errors": {"electron_barrier_eV": 0.2, "hole_barrier_eV": 0.2, "interface_dipole_eV": 0.2}, "definitions": {"electron_barrier_eV": "The substrate's conduction edge less the Fermi level.", "hole_barrier_eV": "The Fermi level less the substrate's valence edge.", "work_of_separation_J_per_m2": "The energy to part the interface into two relaxed slabs, with the film still strained.", "shortest_distance_across_A": "The shortest distance between an atom of the substrate and one of the film.", "interface_dipole_eV": "How far joining raises the film's levels against the substrate's, from where a common vacuum level puts them.", "standard_errors": "Rough allowances for tied endings, a field in a slab, charge in r²SCAN's bands or a semimetal's gap on the k-mesh. They aren't statistical, and leave out the method's own error."}, "search": ["the learned potential PET-MAD, with D3's dispersion, relaxed 48 placings of 3 pairs of endings, and has a work of separation of 5.12 J/m² for this one", "MoO₃ ends, before relaxing and in one cell of its face, in O, MoO at 1.8 Å, O at 2.2 Å", "Ti₅Al₂C₃ ends, before relaxing and in one cell of its face, in Ti, C at 1.1 Å, Ti at 2.4 Å"], "other_endings": [], "bonding": "shortest distance across 1.95 Å (Ti–O, the film's atom first); contacts within 1.17 times their covalent radii and 0.7 Å of both atoms' shortest: Ti–O 27.8 per nm² at 1.95–2.38 Å", "structure": {"cell_A": [[3.687, 3.901, 0.0], [-11.061, 7.803, 0.0], [0.0, 0.0, 48.0]], "symbols": "O Mo O O O O Mo O O Mo O O O O Mo O O Mo O O O O Mo O O Mo O O O O Mo O O Mo O O O O Mo O O Mo O O O O Mo O O Mo O O O O Mo O O Mo O O O O Mo O O Mo O O O O Mo O O Mo O O O O Mo O O Mo O O O O Mo O O Mo O O O O Mo O O Mo O O O O Mo O O Mo O O O O Mo O O Mo O O O O Mo O Al Ti C Ti Al Ti C Ti C Ti Al Ti C Ti Al Ti C Ti C Ti Al Ti C Ti Al Ti C Ti C Ti Al Ti C Ti Al Ti C Ti C Ti Al Ti C Ti Al Ti C Ti C Ti Al Ti C Ti Al Ti C Ti C Ti Al Ti C Ti Al Ti C Ti C Ti Al Ti C Ti Al Ti C Ti C Ti Al Ti C Ti Al Ti C Ti C Ti", "substrate_atoms": 120, "positions_from_the_learned_potential_A": [[-6.45, 7.92, 6.52], [-6.45, 8.09, 8.17], [-6.46, 9.82, 8.39], [-4.61, 7.79, 8.71], [-10.14, 7.8, 10.55], [-4.61, 9.68, 10.85], [-8.3, 7.51, 11.08], [-8.3, 7.67, 12.74], [-6.45, 9.62, 13.34], [-6.45, 9.45, 15.0], [-10.14, 7.72, 15.23], [-4.61, 9.75, 15.53], [-6.45, 9.75, 17.35], [-4.61, 7.89, 17.66], [-8.3, 6.15, 17.88], [-8.3, 5.99, 19.55], [-6.45, 7.94, 20.15], [-6.43, 8.1, 21.79], [-6.49, 9.89, 22.04], [-4.66, 7.86, 22.54], [-10.17, 7.95, 24.24], [-5.34, 8.95, 26.38], [-8.34, 8.25, 24.46], [-8.46, 8.01, 26.42], [-2.77, 4.01, 6.52], [-2.77, 4.18, 8.17], [-2.77, 5.92, 8.39], [-0.93, 3.89, 8.71], [-2.77, 7.8, 10.55], [-0.93, 5.78, 10.85], [-4.61, 3.61, 11.08], [-4.61, 3.77, 12.74], [-2.77, 5.72, 13.34], [-2.77, 5.55, 15.0], [-2.77, 7.72, 15.23], [-0.92, 5.85, 15.53], [-2.77, 5.85, 17.35], [-0.92, 3.98, 17.66], [-0.92, 6.15, 17.88], [-0.92, 5.99, 19.55], [-2.77, 4.04, 20.15], [-2.73, 4.15, 21.8], [-2.74, 5.92, 22.07], [-0.83, 3.85, 22.52], [-2.79, 7.85, 24.32], [-0.79, 5.81, 24.34], [-4.52, 3.79, 24.38], [-4.41, 3.7, 26.42], [-2.77, 7.92, 6.52], [-2.77, 8.09, 8.17], [-6.46, 5.92, 8.39], [-4.61, 3.89, 8.71], [-6.46, 7.8, 10.55], [-4.61, 5.78, 10.85], [-4.61, 7.51, 11.08], [-4.61, 7.67, 12.74], [-6.45, 5.72, 13.34], [-6.45, 5.55, 15.0], [-6.45, 7.72, 15.23], [-4.61, 5.85, 15.53], [-6.45, 5.85, 17.35], [-4.61, 3.98, 17.66], [-4.61, 6.15, 17.88], [-4.61, 5.99, 19.55], [-2.77, 7.94, 20.15], [-2.8, 8.07, 21.81], [-6.49, 5.93, 22.04], [-4.61, 3.93, 22.32], [-6.57, 7.66, 24.46], [-4.55, 5.69, 24.4], [-4.58, 7.43, 24.81], [-3.56, 6.83, 26.48], [-10.14, 7.92, 6.52], [-10.14, 8.09, 8.17], [0.92, 2.02, 8.39], [-8.3, 7.79, 8.71], [0.92, 3.9, 10.55], [-8.3, 9.68, 10.85], [2.76, 3.61, 11.08], [2.77, 3.77, 12.74], [0.92, 1.82, 13.34], [0.92, 1.65, 15.0], [0.92, 3.82, 15.23], [-8.3, 9.75, 15.53], [0.92, 1.95, 17.35], [-8.3, 7.89, 17.66], [-8.3, 10.05, 17.88], [-8.3, 9.89, 19.55], [-10.14, 7.94, 20.15], [-10.17, 8.1, 21.8], [1.0, 2.08, 22.0], [-8.3, 7.9, 22.42], [0.97, 4.14, 25.81], [-8.51, 10.03, 24.37], [2.68, 4.06, 24.71], [-7.61, 11.12, 26.48], [0.92, 4.01, 6.52], [0.92, 4.18, 8.17], [-2.77, 2.02, 8.39], [2.76, 3.89, 8.71], [-2.77, 3.9, 10.55], [-0.93, 1.88, 10.85], [-0.92, 3.61, 11.08], [-0.92, 3.77, 12.74], [0.92, 5.72, 13.34], [0.92, 5.55, 15.0], [-2.77, 3.82, 15.23], [-0.92, 1.95, 15.53], [-2.77, 1.95, 17.35], [2.77, 3.98, 17.66], [-0.92, 2.25, 17.88], [-0.92, 2.08, 19.55], [0.92, 4.04, 20.15], [0.92, 4.19, 21.79], [-2.8, 2.06, 22.01], [2.71, 4.17, 22.57], [-2.63, 3.78, 24.26], [-0.77, 2.08, 25.66], [-0.79, 4.01, 24.67], [-1.5, 4.61, 26.49], [-0.65, 1.12, 41.48], [-7.66, 11.1, 39.25], [-10.13, 8.5, 38.08], [-0.71, 1.13, 36.93], [-7.7, 11.1, 34.68], [-0.73, 1.13, 32.38], [-10.13, 8.5, 31.3], [-7.67, 11.1, 30.01], [-0.71, 1.13, 28.69], [-10.11, 8.39, 27.6], [-2.7, 3.29, 41.48], [1.35, 5.46, 39.25], [-1.11, 2.86, 38.08], [-2.76, 3.3, 36.93], [1.31, 5.47, 34.68], [-2.77, 3.3, 32.38], [-1.12, 2.86, 31.3], [1.34, 5.46, 29.97], [-2.72, 3.27, 28.68], [-1.06, 2.91, 27.51], [0.17, 4.16, 41.48], [0.54, 2.43, 39.25], [1.75, 3.73, 38.08], [0.1, 4.17, 36.93], [0.49, 2.44, 34.68], [0.09, 4.17, 32.38], [1.75, 3.73, 31.3], [0.52, 2.41, 29.97], [0.12, 4.14, 28.71], [1.83, 3.73, 27.6], [-4.75, 5.46, 41.48], [-4.38, 3.73, 39.25], [-3.16, 5.03, 38.08], [-4.81, 5.47, 36.93], [-4.42, 3.74, 34.68], [-4.82, 5.47, 32.38], [-3.16, 5.03, 31.31], [-4.37, 3.74, 30.01], [-4.8, 5.46, 28.71], [-3.21, 5.0, 27.52], [-1.88, 6.33, 41.48], [-1.51, 4.6, 39.25], [-0.29, 5.9, 38.08], [-1.94, 6.33, 36.93], [-1.55, 4.6, 34.68], [-1.95, 6.33, 32.38], [-0.3, 5.89, 31.3], [-1.52, 4.58, 30.0], [-1.91, 6.31, 28.74], [-0.33, 5.87, 27.58], [-6.8, 7.63, 41.48], [-6.43, 5.9, 39.25], [-5.21, 7.2, 38.08], [-6.86, 7.63, 36.93], [-6.47, 5.9, 34.68], [-6.87, 7.63, 32.38], [-5.21, 7.2, 31.31], [-6.43, 5.91, 29.99], [-6.83, 7.64, 28.72], [-5.11, 7.31, 27.64], [-3.93, 8.49, 41.48], [-3.56, 6.76, 39.25], [-2.34, 8.07, 38.08], [-3.99, 8.5, 36.93], [-3.6, 6.77, 34.68], [-4.0, 8.5, 32.38], [-2.34, 8.06, 31.31], [-3.57, 6.75, 30.03], [-3.95, 8.51, 28.78], [-2.3, 7.95, 27.63], [-8.84, 9.79, 41.48], [-8.48, 8.06, 39.25], [-7.26, 9.37, 38.08], [-8.91, 9.8, 36.93], [-8.52, 8.07, 34.68], [-8.92, 9.8, 32.38], [-7.26, 9.37, 31.31], [-8.48, 8.09, 30.0], [-8.89, 9.79, 28.68], [-7.24, 9.33, 27.51], [-5.98, 10.66, 41.48], [-5.61, 8.93, 39.25], [-8.08, 6.33, 38.08], [-6.04, 10.67, 36.93], [-5.65, 8.94, 34.68], [-6.05, 10.67, 32.38], [-8.08, 6.34, 31.31], [-5.63, 8.94, 30.02], [-6.0, 10.65, 28.73], [-8.1, 6.31, 27.6]], "relaxed_positions_A": [[-6.45, 7.92, 6.52], [-6.45, 8.09, 8.17], [-6.46, 9.82, 8.39], [-4.61, 7.79, 8.71], [-10.14, 7.8, 10.55], [-4.61, 9.68, 10.85], [-8.3, 7.51, 11.08], [-8.3, 7.67, 12.74], [-6.45, 9.62, 13.34], [-6.45, 9.45, 15.0], [-10.14, 7.72, 15.23], [-4.61, 9.75, 15.53], [-6.45, 9.75, 17.35], [-4.61, 7.89, 17.66], [-8.3, 6.15, 17.88], [-8.3, 5.99, 19.55], [-6.45, 7.94, 20.15], [-6.45, 7.87, 21.8], [-6.51, 9.93, 22.08], [-4.64, 7.97, 22.6], [-10.19, 8.07, 24.25], [-5.26, 9.04, 26.32], [-8.35, 8.34, 24.43], [-8.45, 8.12, 26.41], [-2.77, 4.01, 6.52], [-2.77, 4.18, 8.17], [-2.77, 5.92, 8.39], [-0.93, 3.89, 8.71], [-2.77, 7.8, 10.55], [-0.93, 5.78, 10.85], [-4.61, 3.61, 11.08], [-4.61, 3.77, 12.74], [-2.77, 5.72, 13.34], [-2.77, 5.55, 15.0], [-2.77, 7.72, 15.23], [-0.92, 5.85, 15.53], [-2.77, 5.85, 17.35], [-0.92, 3.98, 17.66], [-0.92, 6.15, 17.88], [-0.92, 5.99, 19.55], [-2.77, 4.04, 20.15], [-2.72, 3.96, 21.8], [-2.75, 6.0, 22.05], [-0.84, 3.93, 22.56], [-2.75, 7.98, 24.42], [-0.79, 5.91, 24.36], [-4.53, 3.9, 24.41], [-4.39, 3.8, 26.43], [-2.77, 7.92, 6.52], [-2.77, 8.09, 8.17], [-6.46, 5.92, 8.39], [-4.61, 3.89, 8.71], [-6.46, 7.8, 10.55], [-4.61, 5.78, 10.85], [-4.61, 7.51, 11.08], [-4.61, 7.67, 12.74], [-6.45, 5.72, 13.34], [-6.45, 5.55, 15.0], [-6.45, 7.72, 15.23], [-4.61, 5.85, 15.53], [-6.45, 5.85, 17.35], [-4.61, 3.98, 17.66], [-4.61, 6.15, 17.88], [-4.61, 5.99, 19.55], [-2.77, 7.94, 20.15], [-2.79, 7.87, 21.8], [-6.47, 6.02, 22.04], [-4.61, 4.02, 22.37], [-6.58, 7.78, 24.45], [-4.52, 5.83, 24.38], [-4.58, 7.55, 24.71], [-3.6, 6.91, 26.49], [-10.14, 7.92, 6.52], [-10.14, 8.09, 8.17], [0.92, 2.02, 8.39], [-8.3, 7.79, 8.71], [0.92, 3.9, 10.55], [-8.3, 9.68, 10.85], [2.76, 3.61, 11.08], [2.77, 3.77, 12.74], [0.92, 1.82, 13.34], [0.92, 1.65, 15.0], [0.92, 3.82, 15.23], [-8.3, 9.75, 15.53], [0.92, 1.95, 17.35], [-8.3, 7.89, 17.66], [-8.3, 10.05, 17.88], [-8.3, 9.89, 19.55], [-10.14, 7.94, 20.15], [-10.18, 7.89, 21.81], [1.0, 2.12, 22.03], [-8.31, 7.97, 22.43], [0.97, 4.24, 25.81], [-8.52, 10.12, 24.38], [2.64, 4.15, 24.65], [-7.64, 11.24, 26.46], [0.92, 4.01, 6.52], [0.92, 4.18, 8.17], [-2.77, 2.02, 8.39], [2.76, 3.89, 8.71], [-2.77, 3.9, 10.55], [-0.93, 1.88, 10.85], [-0.92, 3.61, 11.08], [-0.92, 3.77, 12.74], [0.92, 5.72, 13.34], [0.92, 5.55, 15.0], [-2.77, 3.82, 15.23], [-0.92, 1.95, 15.53], [-2.77, 1.95, 17.35], [2.77, 3.98, 17.66], [-0.92, 2.25, 17.88], [-0.92, 2.08, 19.55], [0.92, 4.04, 20.15], [0.94, 3.97, 21.81], [-2.78, 2.11, 22.01], [2.72, 4.22, 22.57], [-2.63, 3.92, 24.24], [-0.82, 2.23, 25.63], [-0.76, 4.12, 24.63], [-1.51, 4.69, 26.48], [-0.65, 1.22, 41.47], [-7.66, 11.19, 39.23], [-10.12, 8.59, 38.07], [-0.71, 1.23, 36.92], [-7.7, 11.2, 34.66], [-0.72, 1.23, 32.37], [-10.13, 8.59, 31.27], [-7.66, 11.19, 30.0], [-0.7, 1.22, 28.67], [-10.13, 8.48, 27.58], [-2.7, 3.39, 41.47], [1.36, 5.56, 39.23], [-1.11, 2.96, 38.07], [-2.76, 3.39, 36.92], [1.32, 5.56, 34.66], [-2.77, 3.39, 32.37], [-1.11, 2.95, 31.27], [1.35, 5.56, 29.96], [-2.74, 3.37, 28.67], [-1.09, 3.03, 27.51], [0.17, 4.25, 41.47], [0.54, 2.52, 39.23], [1.76, 3.83, 38.07], [0.11, 4.26, 36.92], [0.5, 2.53, 34.66], [0.1, 4.26, 32.37], [1.75, 3.82, 31.27], [0.53, 2.52, 29.95], [0.1, 4.25, 28.69], [1.83, 3.84, 27.59], [-4.75, 5.55, 41.47], [-4.38, 3.82, 39.23], [-3.16, 5.13, 38.07], [-4.81, 5.56, 36.92], [-4.42, 3.83, 34.66], [-4.82, 5.56, 32.37], [-3.16, 5.12, 31.28], [-4.38, 3.82, 29.99], [-4.82, 5.55, 28.7], [-3.22, 5.1, 27.55], [-1.88, 6.42, 41.47], [-1.51, 4.69, 39.23], [-0.29, 5.99, 38.07], [-1.94, 6.43, 36.92], [-1.55, 4.7, 34.66], [-1.95, 6.43, 32.37], [-0.29, 5.99, 31.28], [-1.53, 4.68, 29.99], [-1.92, 6.42, 28.72], [-0.36, 5.96, 27.58], [-6.79, 7.72, 41.47], [-6.43, 5.99, 39.23], [-5.21, 7.29, 38.07], [-6.86, 7.73, 36.92], [-6.47, 6.0, 34.66], [-6.87, 7.73, 32.37], [-5.21, 7.29, 31.29], [-6.44, 6.0, 29.96], [-6.85, 7.74, 28.69], [-5.11, 7.41, 27.62], [-3.93, 8.59, 41.47], [-3.56, 6.86, 39.23], [-2.34, 8.16, 38.07], [-3.99, 8.6, 36.92], [-3.6, 6.86, 34.66], [-4.0, 8.59, 32.37], [-2.34, 8.16, 31.29], [-3.57, 6.84, 30.01], [-3.97, 8.6, 28.76], [-2.32, 8.05, 27.6], [-8.84, 9.89, 41.47], [-8.48, 8.16, 39.23], [-7.26, 9.46, 38.07], [-8.91, 9.9, 36.92], [-8.52, 8.16, 34.66], [-8.92, 9.9, 32.37], [-7.26, 9.46, 31.28], [-8.48, 8.17, 29.98], [-8.89, 9.89, 28.66], [-7.27, 9.43, 27.53], [-5.98, 10.76, 41.47], [-5.61, 9.03, 39.23], [-8.08, 6.43, 38.07], [-6.04, 10.76, 36.92], [-5.65, 9.03, 34.66], [-6.05, 10.76, 32.37], [-8.08, 6.43, 31.28], [-5.63, 9.03, 30.0], [-6.01, 10.75, 28.7], [-8.1, 6.41, 27.57]], "largest_force_eV_per_A": 0.088}, "notes_on_the_results": {"warnings": ["The Fermi level has reached r²SCAN's own conduction band, whose carriers hold it back, so the barriers are less sure. The edges are read just behind the relaxed atoms.", "The joined cell has rearranged, moving an atom of O in MoO₃ by 2.1 Å, and another search could end elsewhere.", "The crystals have begun to react or mix, and the values include that. These atoms have lost at least half of their shortest bonds to their own crystal, and are bonded to the other: 1 O of MoO₃ (from Mo to Ti)."]}, "run_times": ["structure search with the learned potential PET-MAD and D3 (210 atoms): 801 s on 16 vCPUs (AMD EPYC).", "r²SCAN+rVV10 potentials and edges of a bulk crystal in our DFT code (16 atoms): 6 s on 16 vCPUs (AMD EPYC).", "HSE06 band edges of a bulk crystal in our DFT code (16 atoms): 13 s on 16 vCPUs (Intel Xeon).", "r²SCAN+rVV10 relaxation of a slab in our DFT code, 3 runs (90 to 210 atoms): 199 to 3,081 s each on 16 vCPUs (AMD EPYC).", "r²SCAN+rVV10 single point of a slab in our DFT code (210 atoms): 376 s on 60 vCPUs (AMD EPYC).", "r²SCAN+rVV10 single point of a slab in our DFT code, 2 runs (90 to 120 atoms): 139 to 150 s each on 16 vCPUs (AMD EPYC)."]}